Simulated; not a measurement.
{"formula": "Ba5Pd2Sb", "space_group": "I4/mcm", "property": "magnetic ground state among collinear orders", "method": {"name": "r²SCAN", "program": "dft", "known_error": "On metals with no moment on V to Ni or in an f shell in our tests, it told rightly whether a magnet has a net moment or is an antiferromagnet in 4 of 7, gave moments to 7 of 18 that have no magnetic order, and made weak magnets' moments several times too large. Its competing phases and elements may have used any of our builds. Put on one zero, their energies agreed within 0.13 meV per atom in nine of ten, but about one magnetic run in fifty ended in another state."}, "notes": ["The values with spin–orbit coupling rest on a further run, with no atom moved and the spins started along c. All the others leave it out.", "The polarisation is averaged over about 0.1 eV."], "caution": "Some of these results are doubtful; see the notes after them.", "values": {"magnetic_order": "ferromagnetic", "kind_of_order_is_decided_in_this_method": false, "net_moment_μB_per_formula_unit": 0.41, "magnetisation_T": 0.016, "spin_polarisation_at_fermi_level_percent": 0, "with_spin_orbit": {"net_spin_moment_μB_per_formula_unit": 0.45}, "without_it_on_the_same_k_points": {"net_spin_moment_μB_per_formula_unit": 0.44}, "list_of_orders": [{"order": "parallel spins", "energy_meV_per_magnetic_atom": 0}, {"order": "no moments", "energy_meV_per_magnetic_atom": 8.3}]}, "structure": {"cell": {"a": 8.789, "c": 15.452}, "sites": [["Ba", "4c", 0, 0, 0], ["Ba", "16l", 0.1669, 0.6669, 0.1384], ["Pd", "8h", 0.3785, 0.8785, 0], ["Sb", "4a", 0, 0, 0.25]], "relaxed_in": "r²SCAN", "starting_structure": "a guess, made by putting other elements into another crystal's structure, and relaxing or resizing it with learned potentials"}, "ground_state": {"method": "r²SCAN", "program": "dft", "energy_above_hull_meV_per_atom": 37}, "notes_on_the_results": {"notes": ["By their coarse meshes of k-points, the list's energies can be several meV off.", "The magnetic order is undecided, since a rougher run with opposed spins, which are slight within the atomic spheres, ended near or below parallel spins and wasn't followed up. The values are for the lowest of the other states. The moment lies between the atoms. DFT often gives a metal weak moments that the real one lacks, so this one's may not be real.", "No state is clearly lower than this one, of those found from seven collinear starts. The list's distances and energies, per Ba or Sb atom, are from rougher runs with fewer k-points, on the structure relaxed from parallel spins. With the two compared states relaxed and with the full k-points, the best other state lies 7.9 meV per Ba or Sb atom higher. One rougher run, whose opposed spins are slight within the atomic spheres, ended 2.0 meV per Ba or Sb atom above parallel spins, and isn't counted among the other states. So parallel spins may lead by less or not at all."]}}